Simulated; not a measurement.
{"material": "P6₃cm GdInO₃(11-20) on Cmcm BaPdS₂(110)", "family": "junctions of semiconductors and insulators", "design": {"substrate": "BaPdS2", "film": "GdInO3", "fit": 1}, "method": "One abrupt interface between two stoichiometric slabs in vacuum, at 0 K, with the film strained to the substrate. Indices are on the axes of each space group's standard setting. Each crystal was relaxed beforehand in r²SCAN+rVV10 in VASP. The learned potential PET-MAD ranked its faces and endings, and with D3 chose the arrangement, and but for magnetic metals and some other magnets set the film's thinning and inner displacements and each slab's far face, which DFT holds as they are. r²SCAN+rVV10 in our DFT code (PAW, 480 eV, dipole correction) relaxed up to 6 Å on each side of the interface, and the same atoms of each slab alone, for up to three pairs of endings. The values are those of the pair with the highest work of separation less the cost of its two cuts, which is the potential's less what the bare slabs gain in DFT. Band edges are those of the unstrained bulk crystals in HSE06, plus any spin–orbit shift from r²SCAN in VASP, lined up by the atoms' potentials in each slab's middle, and followed to the interface along any field there.", "check_against_measurements": {"summary": "The valence offsets were compared with published measurements on 103 pairs, whatever face was measured, and the conduction offsets on 40, many of them derived from measured gaps. They were 0.91 and 0.93 eV off (root mean square). Half of the valence offsets were within 0.38 eV, but 19 missed by over 1 eV, and the worst by 3.9 eV. Sorted afterwards, those with a face that is said to be made neutral by a partly filled plane, or with a warning of a field, did no better than predicting no change, and those with a gap of over 6 eV were about 1.2 eV off. The work and the dipole are unchecked. About a fifth of the library was added after this comparison: most of its magnets, ordered alloys and semimetals, every crystal of over 24 atoms, and those with Pr, Nd or a noble gas.", "properties": {"valence offset": {"bar": "missed, with a mean error in a change of 0.92 eV, against a bar of 0.35 and 1.76 for predicting no change", "least_change_taken_as_resolved": "0.95 eV"}, "conduction offset": {"bar": "missed, with a mean error in a change of 0.70 eV, against a bar of 0.35 and 1.42 for predicting no change", "least_change_taken_as_resolved": "0.95 eV"}}}, "known_limit": "Where our DFT code holds a lanthanide's 4f shell in the core, it uses pslibrary's PAW files with an added f projector. That projector was set by agreement with VASP, so a repeat in VASP isn't wholly independent.", "warnings": ["The 4f electrons of Gd are held in the core, as for a trivalent atom, by pslibrary's PAW files with an added f projector that was set by agreement with VASP.", "Only those faces of GdInO₃ that have small cells were tried, so it may have one of lower energy.", "Nothing tests how far the two crystals would react in time, or whether this interface could be grown. Other faces, endings or oxygen contents can give very different values."], "substrate": {"formula": "BaPdS2", "space_group": "Cmcm", "lattice_lengths_A": [6.777, 10.667, 5.605], "face": "(110)", "cells_in_the_ending": 1, "outer_planes_before_relaxing": "BaS, S at 1.2 Å, Pd₂ at 2.0 Å, S at 2.8 Å", "on_the_relaxed_bare_face": "each element's outermost atom lies at a depth of 0.0 Å for S, 0.2 Å for Ba and 1.9 Å for Pd", "hse06_gap_eV": 1.2, "r2scan_rvv10_gap_without_spin_orbit_coupling_eV": 0.33, "spin_orbit_coupling_included": true, "bare_ionisation_energy_eV": 4.14, "bare_electron_affinity_eV": 2.94}, "film": {"formula": "GdInO3", "space_group": "P6_3cm", "lattice_lengths_A": [6.323, 6.323, 12.297], "face": "(11-20)", "cells_in_the_ending": 1, "outer_planes_before_relaxing": "In₃O₅, O at 0.4 Å, Gd₆O₆ at 1.2 Å, In₃O₅ at 2.3 Å", "on_the_relaxed_bare_face": "each element's outermost atom lies at a depth of 0.0 Å for O, 0.3 Å for In and 1.2 Å for Gd", "note": "The lattice lengths are the unstrained crystal's, and the bare levels the strained film's.", "hse06_gap_eV": 3.54, "r2scan_rvv10_gap_without_spin_orbit_coupling_eV": 2.57, "spin_orbit_coupling_included": true, "bare_ionisation_energy_eV": 6.7, "bare_electron_affinity_eV": 3.16}, "fit": "1 cell of GdInO₃(11-20) on 4 of BaPdS₂(110), with [1-100] along [001], in 141.7 Å² and 308 atoms; the film is strained by +2.8% and +2.4% in the plane and −2.2% along its normal", "values": {"valence_offset_eV": -2.05, "conduction_offset_eV": 0.29, "work_of_separation_J_per_m2": 0.63, "shortest_distance_across_A": 2.5, "interface_dipole_eV": 0.51, "alignment": "straddling (type I), with the lower conduction edge in BaPdS₂ and the higher valence edge in BaPdS₂"}, "standard_errors": {}, "definitions": {"valence_offset_eV": "The film's valence edge less the substrate's.", "conduction_offset_eV": "The film's conduction edge less the substrate's.", "work_of_separation_J_per_m2": "The energy to part the interface into two relaxed slabs, with the film still strained.", "shortest_distance_across_A": "The shortest distance between an atom of the substrate and one of the film.", "interface_dipole_eV": "How far joining raises the film's levels against the substrate's, from where a common vacuum level puts them."}, "search": ["the learned potential PET-MAD, with D3's dispersion, relaxed 32 placings, and has a work of separation of 0.66 J/m² for this one", "BaPdS₂ ends, before relaxing and in one cell of its face, in BaS, S at 1.2 Å, Pd₂ at 2.0 Å, S at 2.8 Å", "GdInO₃ ends, before relaxing and in one cell of its face, in In₃O₅, O at 0.4 Å, Gd₆O₆ at 1.2 Å, In₃O₅ at 2.3 Å", "the potential has no spin, and was given Y in place of Gd"], "other_endings": [], "bonding": "shortest distance across 2.50 Å (In–S, the film's atom first); contacts within 1.17 times their covalent radii and 0.7 Å of both atoms' shortest: In–S 2.1 per nm² at 2.50–2.85 Å, O–Ba 3.5 per nm² at 2.58–3.17 Å, Gd–Ba 0.7 per nm² at 3.59 Å", "structure": {"cell_A": [[11.21, 0.0, 0.0], [0.0, 12.637, 0.0], [0.0, 0.0, 53.76]], "symbols": "Ba S S Pd Pd S S Ba Ba S S Pd Pd S S Ba Ba S S Pd Pd S S Ba Ba S S Pd Pd S S Ba Ba S S Pd Pd S S Ba Ba S S Pd Pd S S Ba Ba S S Pd Pd S S Ba Ba S S Pd Pd S S Ba Ba S S Pd Pd S S Ba Ba S S Pd Pd S S Ba Ba S S Pd Pd S S Ba Ba S S Pd Pd S S Ba Ba S S Pd Pd S S Ba Ba S S Pd Pd S S Ba Ba S S Pd Pd S S Ba Ba S S Pd Pd S S Ba O O O In In In O O O Gd Gd Gd Gd Gd Gd O O O O O O O O O In In In O O O O O O In In In O O O Gd Gd Gd Gd Gd Gd O O O O O O O O O In In In O O O O O O In In In O O O Gd Gd Gd Gd Gd Gd O O O O O O O O O In In In O O O O O O In In In O O O Gd Gd Gd Gd Gd Gd O O O O O O O O O In In In O O O O O O In In In O O O Gd Gd Gd Gd Gd Gd O O O O O O O O O In In In O O O O O O In In In O O O Gd Gd Gd Gd Gd Gd O O O O O O O O O In In In O O O", "substrate_atoms": 128, "positions_from_the_learned_potential_A": [[4.21, 1.13, 6.76], [4.2, 4.35, 6.55], [1.4, 6.27, 7.58], [2.8, 4.51, 8.43], [0.01, 4.5, 8.43], [4.21, 2.8, 9.3], [1.4, 4.59, 10.38], [1.4, 1.38, 10.48], [4.2, 4.12, 12.19], [4.2, 0.94, 12.28], [1.4, 2.68, 13.38], [2.8, 0.95, 14.19], [0.0, 0.95, 14.19], [4.2, 5.54, 14.99], [1.4, 0.96, 16.1], [1.4, 4.1, 16.19], [4.2, 0.49, 17.91], [4.2, 3.63, 18.0], [1.4, 5.36, 19.1], [2.8, 3.63, 19.91], [0.0, 3.63, 19.91], [4.2, 1.9, 20.71], [1.4, 3.64, 21.82], [1.4, 0.46, 21.91], [4.17, 3.13, 23.67], [4.15, 6.28, 23.68], [1.39, 1.78, 24.85], [2.78, 0.04, 25.7], [11.19, 0.04, 25.69], [4.24, 4.7, 26.52], [1.38, 0.15, 27.56], [1.39, 3.43, 27.53], [4.21, 7.45, 6.76], [4.2, 10.67, 6.55], [1.4, 12.59, 7.58], [2.8, 10.83, 8.43], [0.01, 10.82, 8.43], [4.21, 9.11, 9.3], [1.4, 10.91, 10.38], [1.4, 7.7, 10.48], [4.2, 10.44, 12.19], [4.2, 7.26, 12.28], [1.4, 9.0, 13.38], [2.8, 7.27, 14.19], [0.0, 7.27, 14.19], [4.2, 11.86, 14.99], [1.4, 7.27, 16.1], [1.4, 10.42, 16.19], [4.2, 6.81, 17.91], [4.2, 9.95, 18.0], [1.4, 11.68, 19.1], [2.8, 9.95, 19.91], [0.0, 9.95, 19.91], [4.2, 8.22, 20.71], [1.4, 9.96, 21.82], [1.4, 6.78, 21.91], [4.18, 9.52, 23.66], [4.17, 12.6, 23.72], [1.42, 8.11, 24.8], [2.8, 6.36, 25.64], [0.04, 6.36, 25.62], [4.18, 10.94, 26.57], [1.42, 6.51, 27.58], [1.3, 9.64, 27.51], [9.81, 1.13, 6.76], [9.81, 4.35, 6.55], [7.01, 6.27, 7.58], [8.4, 4.51, 8.43], [5.62, 4.5, 8.43], [9.81, 2.8, 9.3], [7.01, 4.59, 10.38], [7.01, 1.38, 10.48], [9.81, 4.12, 12.19], [9.81, 0.94, 12.28], [7.01, 2.68, 13.38], [8.41, 0.95, 14.19], [5.6, 0.95, 14.19], [9.81, 5.54, 14.99], [7.01, 0.96, 16.1], [7.01, 4.1, 16.19], [9.81, 0.49, 17.91], [9.81, 3.63, 18.0], [7.01, 5.36, 19.1], [8.41, 3.63, 19.91], [5.6, 3.63, 19.91], [9.81, 1.9, 20.71], [7.01, 3.64, 21.82], [7.01, 0.46, 21.91], [9.84, 3.13, 23.66], [9.89, 6.28, 23.67], [6.99, 1.73, 24.75], [8.4, 0.04, 25.66], [5.58, 0.04, 25.68], [9.81, 4.72, 26.51], [7.01, 0.21, 27.53], [7.03, 3.43, 27.3], [9.81, 7.45, 6.76], [9.81, 10.67, 6.55], [7.01, 12.59, 7.58], [8.4, 10.83, 8.43], [5.62, 10.82, 8.43], [9.81, 9.11, 9.3], [7.01, 10.91, 10.38], [7.01, 7.7, 10.48], [9.81, 10.44, 12.19], [9.81, 7.26, 12.28], [7.01, 9.0, 13.38], [8.41, 7.27, 14.19], [5.6, 7.27, 14.19], [9.81, 11.86, 14.99], [7.01, 7.27, 16.1], [7.01, 10.42, 16.19], [9.81, 6.81, 17.91], [9.81, 9.95, 18.0], [7.01, 11.68, 19.1], [8.41, 9.95, 19.91], [5.6, 9.95, 19.91], [9.81, 8.22, 20.71], [7.01, 9.96, 21.82], [7.01, 6.78, 21.91], [9.82, 9.52, 23.64], [9.82, 12.6, 23.7], [7.01, 8.12, 24.69], [8.45, 6.38, 25.52], [5.59, 6.38, 25.53], [9.78, 10.93, 26.53], [7.03, 6.62, 27.32], [6.95, 9.73, 27.41], [5.04, 1.78, 47.21], [1.45, 10.46, 47.06], [8.64, 10.46, 47.06], [1.31, 12.49, 46.96], [8.78, 12.49, 46.96], [5.04, 12.38, 46.97], [1.19, 1.88, 47.02], [8.9, 1.88, 47.02], [5.05, 10.37, 46.92], [10.65, 9.73, 45.98], [10.65, 3.17, 46.04], [6.96, 9.14, 46.01], [3.21, 2.61, 46.03], [3.13, 9.14, 46.01], [6.87, 2.61, 46.03], [10.65, 5.51, 45.95], [10.65, 12.12, 46.01], [6.92, 6.72, 46.0], [3.18, 0.17, 46.02], [3.16, 6.72, 46.0], [6.91, 0.17, 46.02], [5.04, 3.98, 45.34], [9.01, 8.35, 45.21], [1.07, 8.35, 45.21], [5.04, 6.19, 45.23], [8.77, 6.13, 45.22], [1.31, 6.12, 45.22], [8.53, 3.93, 45.09], [1.56, 3.93, 45.09], [5.04, 8.42, 44.97], [10.65, 2.01, 44.18], [7.1, 10.31, 44.11], [2.99, 10.31, 44.11], [6.92, 12.42, 43.98], [3.17, 12.42, 43.98], [10.65, 12.5, 43.97], [6.74, 1.95, 43.93], [3.35, 1.95, 43.93], [10.65, 10.37, 43.84], [5.04, 9.53, 43.05], [5.04, 3.3, 43.05], [1.3, 9.04, 43.04], [8.76, 2.84, 43.06], [8.79, 9.04, 43.04], [1.32, 2.84, 43.06], [5.04, 5.76, 43.05], [5.04, 12.02, 43.1], [1.31, 6.47, 43.04], [8.77, 0.2, 43.09], [8.78, 6.47, 43.04], [1.31, 0.2, 43.09], [10.65, 4.01, 42.23], [3.32, 8.3, 42.15], [6.76, 8.3, 42.15], [10.65, 6.15, 42.05], [3.17, 6.14, 42.05], [6.91, 6.14, 42.05], [3.02, 4.01, 41.98], [7.06, 4.01, 41.98], [10.65, 8.3, 41.91], [5.04, 1.98, 41.17], [1.46, 10.33, 41.1], [8.63, 10.33, 41.1], [1.31, 12.46, 41.03], [8.78, 12.46, 41.03], [5.04, 12.46, 41.03], [1.16, 1.98, 40.93], [8.92, 1.98, 40.93], [5.04, 10.33, 40.85], [10.65, 9.55, 40.0], [10.65, 3.24, 39.99], [6.91, 9.11, 39.99], [3.17, 2.79, 40.0], [3.17, 9.11, 39.99], [6.91, 2.79, 40.0], [10.65, 5.75, 39.95], [10.65, 12.06, 40.04], [6.91, 6.48, 39.95], [3.17, 0.16, 40.04], [3.17, 6.48, 39.95], [6.91, 0.17, 40.04], [5.04, 4.01, 39.14], [8.92, 8.3, 39.06], [1.16, 8.3, 39.06], [5.04, 6.15, 38.96], [8.78, 6.14, 38.96], [1.31, 6.14, 38.96], [8.62, 4.01, 38.89], [1.46, 4.01, 38.89], [5.04, 8.3, 38.82], [10.65, 1.98, 38.08], [7.06, 10.33, 38.01], [3.02, 10.33, 38.01], [6.91, 12.46, 37.94], [3.17, 12.46, 37.94], [10.65, 12.46, 37.93], [6.76, 1.98, 37.84], [3.32, 1.98, 37.84], [10.65, 10.33, 37.76], [5.04, 9.55, 36.9], [5.04, 3.24, 36.9], [1.3, 9.11, 36.9], [8.78, 2.79, 36.91], [8.78, 9.11, 36.9], [1.31, 2.79, 36.91], [5.04, 5.75, 36.86], [5.04, 12.06, 36.95], [1.31, 6.48, 36.86], [8.78, 0.16, 36.95], [8.78, 6.48, 36.86], [1.3, 0.17, 36.95], [10.65, 4.01, 36.05], [3.32, 8.3, 35.97], [6.76, 8.3, 35.96], [10.65, 6.15, 35.87], [3.17, 6.14, 35.87], [6.91, 6.14, 35.87], [3.02, 4.01, 35.8], [7.06, 4.01, 35.8], [10.65, 8.3, 35.72], [5.04, 1.98, 34.98], [1.46, 10.33, 34.91], [8.63, 10.33, 34.91], [1.31, 12.46, 34.84], [8.78, 12.46, 34.84], [5.04, 12.46, 34.84], [1.16, 1.98, 34.74], [8.92, 1.98, 34.74], [5.05, 10.34, 34.68], [10.64, 9.62, 33.89], [10.63, 3.23, 33.88], [6.93, 9.16, 33.84], [3.18, 2.72, 33.9], [3.17, 9.15, 33.88], [6.9, 2.73, 33.87], [10.63, 5.71, 33.78], [10.64, 12.08, 33.86], [6.93, 6.5, 33.77], [3.17, 0.15, 33.87], [3.19, 6.5, 33.79], [6.91, 0.16, 33.86], [5.04, 4.08, 33.01], [8.97, 8.25, 32.92], [1.13, 8.24, 33.04], [5.05, 6.2, 32.83], [8.78, 6.11, 32.81], [1.32, 6.08, 32.9], [8.58, 4.0, 32.75], [1.5, 3.98, 32.83], [5.04, 8.34, 32.69], [10.63, 2.12, 31.95], [7.2, 10.29, 31.84], [2.91, 10.25, 31.85], [6.91, 12.45, 31.69], [3.18, 12.44, 31.71], [10.64, 12.5, 31.7], [6.67, 2.02, 31.69], [3.43, 2.02, 31.72], [10.66, 10.29, 31.6], [4.99, 9.53, 30.88], [5.01, 3.41, 30.93], [1.28, 8.89, 31.0], [8.73, 2.77, 30.93], [8.86, 8.97, 30.88], [1.35, 2.78, 31.0], [5.02, 5.86, 30.72], [5.03, 11.83, 30.98], [1.31, 6.49, 30.86], [8.78, 0.41, 30.95], [8.83, 6.47, 30.71], [1.32, 0.4, 31.0], [10.86, 4.01, 29.8], [3.23, 8.31, 29.8], [6.82, 8.42, 29.82], [10.74, 6.1, 29.67], [3.11, 6.18, 29.7], [6.92, 6.22, 29.79], [2.96, 4.06, 29.77], [7.04, 4.05, 29.79], [10.72, 8.24, 29.62]], "relaxed_positions_A": [[4.21, 1.13, 6.76], [4.2, 4.35, 6.55], [1.4, 6.27, 7.58], [2.8, 4.51, 8.43], [0.01, 4.5, 8.43], [4.21, 2.8, 9.3], [1.4, 4.59, 10.38], [1.4, 1.38, 10.48], [4.2, 4.12, 12.19], [4.2, 0.94, 12.28], [1.4, 2.68, 13.38], [2.8, 0.95, 14.19], [0.0, 0.95, 14.19], [4.2, 5.54, 14.99], [1.4, 0.96, 16.1], [1.4, 4.1, 16.19], [4.2, 0.49, 17.91], [4.2, 3.63, 18.0], [1.4, 5.36, 19.1], [2.8, 3.63, 19.91], [0.0, 3.63, 19.91], [4.2, 1.9, 20.71], [1.4, 3.64, 21.82], [1.4, 0.46, 21.91], [4.17, 3.13, 23.66], [4.13, 6.3, 23.7], [1.39, 1.76, 24.85], [2.78, 0.04, 25.73], [11.18, 0.05, 25.72], [4.24, 4.7, 26.52], [1.37, 0.15, 27.59], [1.41, 3.4, 27.5], [4.21, 7.45, 6.76], [4.2, 10.67, 6.55], [1.4, 12.59, 7.58], [2.8, 10.83, 8.43], [0.01, 10.82, 8.43], [4.21, 9.11, 9.3], [1.4, 10.91, 10.38], [1.4, 7.7, 10.48], [4.2, 10.44, 12.19], [4.2, 7.26, 12.28], [1.4, 9.0, 13.38], [2.8, 7.27, 14.19], [0.0, 7.27, 14.19], [4.2, 11.86, 14.99], [1.4, 7.27, 16.1], [1.4, 10.42, 16.19], [4.2, 6.81, 17.91], [4.2, 9.95, 18.0], [1.4, 11.68, 19.1], [2.8, 9.95, 19.91], [0.0, 9.95, 19.91], [4.2, 8.22, 20.71], [1.4, 9.96, 21.82], [1.4, 6.78, 21.91], [4.19, 9.54, 23.65], [4.16, 12.61, 23.76], [1.42, 8.08, 24.8], [2.8, 6.36, 25.64], [0.03, 6.37, 25.63], [4.17, 10.94, 26.59], [1.43, 6.52, 27.59], [1.32, 9.66, 27.47], [9.81, 1.13, 6.76], [9.81, 4.35, 6.55], [7.01, 6.27, 7.58], [8.4, 4.51, 8.43], [5.62, 4.5, 8.43], [9.81, 2.8, 9.3], [7.01, 4.59, 10.38], [7.01, 1.38, 10.48], [9.81, 4.12, 12.19], [9.81, 0.94, 12.28], [7.01, 2.68, 13.38], [8.41, 0.95, 14.19], [5.6, 0.95, 14.19], [9.81, 5.54, 14.99], [7.01, 0.96, 16.1], [7.01, 4.1, 16.19], [9.81, 0.49, 17.91], [9.81, 3.63, 18.0], [7.01, 5.36, 19.1], [8.41, 3.63, 19.91], [5.6, 3.63, 19.91], [9.81, 1.9, 20.71], [7.01, 3.64, 21.82], [7.01, 0.46, 21.91], [9.84, 3.14, 23.65], [9.91, 6.31, 23.7], [6.98, 1.7, 24.75], [8.39, 0.04, 25.69], [5.57, 0.04, 25.7], [9.81, 4.73, 26.54], [6.99, 0.2, 27.56], [7.03, 3.42, 27.28], [9.81, 7.45, 6.76], [9.81, 10.67, 6.55], [7.01, 12.59, 7.58], [8.4, 10.83, 8.43], [5.62, 10.82, 8.43], [9.81, 9.11, 9.3], [7.01, 10.91, 10.38], [7.01, 7.7, 10.48], [9.81, 10.44, 12.19], [9.81, 7.26, 12.28], [7.01, 9.0, 13.38], [8.41, 7.27, 14.19], [5.6, 7.27, 14.19], [9.81, 11.86, 14.99], [7.01, 7.27, 16.1], [7.01, 10.42, 16.19], [9.81, 6.81, 17.91], [9.81, 9.95, 18.0], [7.01, 11.68, 19.1], [8.41, 9.95, 19.91], [5.6, 9.95, 19.91], [9.81, 8.22, 20.71], [7.01, 9.96, 21.82], [7.01, 6.78, 21.91], [9.82, 9.55, 23.63], [9.81, 12.62, 23.75], [7.01, 8.09, 24.7], [8.45, 6.38, 25.54], [5.59, 6.37, 25.54], [9.78, 10.94, 26.57], [7.02, 6.61, 27.33], [6.96, 9.73, 27.38], [5.05, 1.76, 47.27], [1.45, 10.44, 47.12], [8.65, 10.44, 47.12], [1.32, 12.46, 47.02], [8.79, 12.46, 47.02], [5.05, 12.35, 47.03], [1.19, 1.86, 47.08], [8.91, 1.86, 47.08], [5.05, 10.34, 46.99], [10.65, 9.7, 46.04], [10.65, 3.15, 46.1], [6.96, 9.11, 46.07], [3.22, 2.58, 46.09], [3.14, 9.11, 46.07], [6.88, 2.58, 46.09], [10.65, 5.49, 46.01], [10.66, 12.1, 46.07], [6.93, 6.69, 46.06], [3.19, 0.14, 46.08], [3.17, 6.69, 46.06], [6.91, 0.14, 46.08], [5.05, 3.95, 45.4], [9.02, 8.32, 45.27], [1.08, 8.32, 45.27], [5.05, 6.17, 45.29], [8.78, 6.1, 45.28], [1.32, 6.1, 45.28], [8.53, 3.91, 45.15], [1.56, 3.91, 45.15], [5.05, 8.39, 45.03], [10.65, 1.99, 44.24], [7.1, 10.29, 44.17], [3.0, 10.29, 44.17], [6.92, 12.4, 44.04], [3.17, 12.4, 44.04], [10.65, 12.48, 44.03], [6.74, 1.92, 43.99], [3.36, 1.92, 43.99], [10.65, 10.35, 43.9], [5.05, 9.51, 43.11], [5.05, 3.28, 43.12], [1.3, 9.01, 43.1], [8.77, 2.82, 43.12], [8.79, 9.01, 43.1], [1.33, 2.82, 43.12], [5.05, 5.74, 43.12], [5.05, 12.0, 43.16], [1.31, 6.44, 43.1], [8.78, 0.18, 43.15], [8.78, 6.44, 43.1], [1.32, 0.18, 43.15], [10.65, 3.99, 42.29], [3.32, 8.27, 42.21], [6.77, 8.27, 42.21], [10.65, 6.12, 42.12], [3.18, 6.12, 42.12], [6.92, 6.12, 42.11], [3.03, 3.98, 42.04], [7.07, 3.98, 42.04], [10.65, 8.28, 41.97], [5.05, 1.96, 41.23], [1.46, 10.3, 41.16], [8.63, 10.3, 41.16], [1.31, 12.43, 41.09], [8.78, 12.44, 41.09], [5.05, 12.44, 41.09], [1.16, 1.96, 40.99], [8.93, 1.95, 40.99], [5.05, 10.31, 40.91], [10.65, 9.53, 40.06], [10.65, 3.21, 40.05], [6.92, 9.08, 40.05], [3.18, 2.76, 40.06], [3.18, 9.08, 40.05], [6.92, 2.76, 40.06], [10.65, 5.72, 40.01], [10.65, 12.04, 40.1], [6.92, 6.46, 40.01], [3.18, 0.14, 40.1], [3.18, 6.46, 40.01], [6.92, 0.14, 40.1], [5.05, 3.99, 39.2], [8.93, 8.27, 39.12], [1.16, 8.27, 39.12], [5.05, 6.12, 39.02], [8.78, 6.12, 39.02], [1.31, 6.12, 39.02], [8.63, 3.98, 38.95], [1.46, 3.98, 38.95], [5.05, 8.28, 38.88], [10.65, 1.96, 38.14], [7.07, 10.3, 38.07], [3.03, 10.3, 38.07], [6.92, 12.43, 38.0], [3.18, 12.44, 38.0], [10.65, 12.44, 38.0], [6.77, 1.96, 37.9], [3.32, 1.95, 37.9], [10.65, 10.31, 37.82], [5.05, 9.53, 36.96], [5.05, 3.21, 36.96], [1.31, 9.08, 36.96], [8.78, 2.76, 36.97], [8.78, 9.08, 36.96], [1.31, 2.76, 36.97], [5.05, 5.72, 36.92], [5.05, 12.04, 37.01], [1.31, 6.46, 36.92], [8.78, 0.14, 37.01], [8.78, 6.46, 36.92], [1.31, 0.14, 37.01], [10.65, 3.99, 36.11], [3.32, 8.27, 36.03], [6.77, 8.27, 36.03], [10.65, 6.12, 35.93], [3.18, 6.12, 35.93], [6.92, 6.12, 35.93], [3.03, 3.98, 35.86], [7.07, 3.98, 35.86], [10.65, 8.28, 35.79], [5.05, 1.96, 35.04], [1.46, 10.3, 34.97], [8.63, 10.3, 34.97], [1.31, 12.43, 34.9], [8.78, 12.44, 34.9], [5.05, 12.44, 34.9], [1.16, 1.96, 34.81], [8.93, 1.95, 34.81], [5.05, 10.32, 34.72], [10.65, 9.61, 33.91], [10.64, 3.22, 33.9], [6.94, 9.12, 33.86], [3.19, 2.69, 33.91], [3.18, 9.12, 33.9], [6.91, 2.7, 33.89], [10.63, 5.69, 33.84], [10.65, 12.06, 33.91], [6.93, 6.49, 33.82], [3.18, 0.13, 33.92], [3.2, 6.49, 33.84], [6.92, 0.14, 33.91], [5.05, 4.06, 33.03], [8.97, 8.22, 32.95], [1.13, 8.2, 33.06], [5.05, 6.17, 32.86], [8.78, 6.08, 32.84], [1.32, 6.06, 32.92], [8.6, 3.98, 32.77], [1.5, 3.96, 32.85], [5.05, 8.31, 32.7], [10.63, 2.07, 31.99], [7.2, 10.28, 31.88], [2.91, 10.24, 31.88], [6.92, 12.43, 31.72], [3.18, 12.42, 31.75], [10.64, 12.47, 31.74], [6.68, 1.99, 31.7], [3.44, 1.98, 31.73], [10.67, 10.28, 31.62], [5.0, 9.51, 30.86], [5.02, 3.39, 30.9], [1.28, 8.87, 30.98], [8.75, 2.75, 30.89], [8.86, 8.95, 30.86], [1.35, 2.75, 30.98], [5.02, 5.84, 30.75], [5.04, 11.82, 31.02], [1.3, 6.44, 30.88], [8.78, 0.37, 30.98], [8.82, 6.44, 30.74], [1.32, 0.37, 31.07], [10.81, 3.98, 29.83], [3.24, 8.27, 29.82], [6.81, 8.39, 29.83], [10.73, 6.06, 29.66], [3.1, 6.16, 29.7], [6.92, 6.2, 29.79], [2.96, 4.05, 29.77], [7.04, 4.04, 29.78], [10.71, 8.19, 29.61]], "largest_force_eV_per_A": 0.013}, "run_times": ["structure search with the learned potential PET-MAD and D3 (308 atoms): 999 s on 16 vCPUs (AMD EPYC).", "r²SCAN+rVV10 potentials and edges of a bulk crystal in our DFT code (8 atoms): 9 s on 16 vCPUs (Intel Xeon).", "HSE06 band edges of a bulk crystal in our DFT code (8 atoms): 12 s on 16 vCPUs (AMD EPYC).", "r²SCAN+rVV10 potentials and edges of a bulk crystal in our DFT code (30 atoms): 11 s on 16 vCPUs (AMD EPYC).", "HSE06 band edges of a bulk crystal in our DFT code (30 atoms): 59 s on 60 vCPUs (AMD EPYC).", "r²SCAN+rVV10 relaxation of a slab in our DFT code, 2 runs (308 atoms): 7,570 to 11,839 s each on 60 vCPUs (AMD EPYC, Intel Xeon).", "r²SCAN+rVV10 single point of a slab in our DFT code (308 atoms): 2,362 s on 60 vCPUs (AMD EPYC).", "r²SCAN+rVV10 relaxation of a slab in our DFT code (128 atoms): 201 s on 16 vCPUs (Intel Xeon).", "r²SCAN+rVV10 single point of a slab in our DFT code (128 atoms): 106 s on 16 vCPUs (Intel Xeon).", "r²SCAN+rVV10 relaxation of a slab in our DFT code (180 atoms): 1,332 s on 16 vCPUs (AMD EPYC).", "r²SCAN+rVV10 single point of a slab in our DFT code (180 atoms): 321 s on 16 vCPUs (AMD EPYC)."]}